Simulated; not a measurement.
{"material": "Pnma MoO₃(100) on Pnma Sn₂S₃(001)", "family": "junctions of semiconductors and insulators", "design": {"substrate": "Sn2S3", "film": "MoO3", "fit": 1}, "method": "One abrupt interface between two stoichiometric slabs in vacuum, at 0 K, with the film strained to the substrate. Indices are on the axes of each space group's standard setting. Each crystal was relaxed beforehand in r²SCAN+rVV10 in VASP. The learned potential PET-MAD ranked its faces and endings, and with D3 chose the arrangement, and but for magnetic metals and some other magnets set the film's thinning and inner displacements and each slab's far face, which DFT holds as they are. r²SCAN+rVV10 in our DFT code (PAW, 480 eV, dipole correction) relaxed up to 6 Å on each side of the interface, and the same atoms of each slab alone, for up to three pairs of endings. The values are those of the pair with the highest work of separation less the cost of its two cuts, which is the potential's less what the bare slabs gain in DFT. Band edges are those of the unstrained bulk crystals in HSE06, plus any spin–orbit shift from r²SCAN in VASP, lined up by the atoms' potentials in each slab's middle, and followed to the interface along any field there.", "check_against_measurements": {"summary": "The valence offsets were compared with published measurements on 103 pairs, whatever face was measured, and the conduction offsets on 40, many of them derived from measured gaps. They were 0.91 and 0.93 eV off (root mean square). Half of the valence offsets were within 0.38 eV, but 19 missed by over 1 eV, and the worst by 3.9 eV. Sorted afterwards, those with a face that is said to be made neutral by a partly filled plane, or with a warning of a field, did no better than predicting no change, and those with a gap of over 6 eV were about 1.2 eV off. The work and the dipole are unchecked. About a fifth of the library was added after this comparison: most of its magnets, ordered alloys and semimetals, every crystal of over 24 atoms, and those with Pr, Nd or a noble gas.", "properties": {"valence offset": {"bar": "missed, with a mean error in a change of 0.92 eV, against a bar of 0.35 and 1.76 for predicting no change", "least_change_taken_as_resolved": "0.95 eV"}, "conduction offset": {"bar": "missed, with a mean error in a change of 0.70 eV, against a bar of 0.35 and 1.42 for predicting no change", "least_change_taken_as_resolved": "0.95 eV"}}}, "warnings": ["Nothing tests how far the two crystals would react in time, or whether this interface could be grown. Other faces, endings or oxygen contents can give very different values."], "caution": "Some of these results are doubtful; see the notes after them.", "substrate": {"formula": "Sn2S3", "space_group": "Pnma", "lattice_lengths_A": [8.954, 3.755, 14.103], "face": "(001)", "cells_in_the_ending": 1, "outer_planes_before_relaxing": "S, Sn at 0.6 Å, S at 1.5 Å, Sn at 2.3 Å", "on_the_relaxed_bare_face": "each element's outermost atom lies at a depth of 0.0 Å for S and 0.7 Å for Sn", "hse06_gap_eV": 1.22, "r2scan_rvv10_gap_without_spin_orbit_coupling_eV": 0.81, "spin_orbit_coupling_included": true, "bare_ionisation_energy_eV": 5.61, "bare_electron_affinity_eV": 4.39}, "film": {"formula": "MoO3", "space_group": "Pnma", "lattice_lengths_A": [13.616, 3.687, 3.901], "face": "(100)", "cells_in_the_ending": 1, "outer_planes_before_relaxing": "O, MoO at 1.8 Å, O at 2.2 Å", "on_the_relaxed_bare_face": "each element's outermost atom lies at a depth of 0.0 Å for O and 1.7 Å for Mo", "note": "The lattice lengths are the unstrained crystal's, and the bare levels the strained film's.", "hse06_gap_eV": 3.2, "r2scan_rvv10_gap_without_spin_orbit_coupling_eV": 2.25, "spin_orbit_coupling_included": true, "bare_ionisation_energy_eV": 9.52, "bare_electron_affinity_eV": 6.32}, "fit": "5 cells of MoO₃(100) on 2 of Sn₂S₃(001), with [001] along [010], in 67.3 Å² and 200 atoms; the film is strained by −2.9% and −3.8% in the plane and +4.0% along its normal", "values": {"valence_offset_eV": -2.34, "conduction_offset_eV": -0.36, "work_of_separation_J_per_m2": 0.24, "shortest_distance_across_A": 2.79, "interface_dipole_eV": 1.57, "alignment": "staggered (type II), with the lower conduction edge in MoO₃ and the higher valence edge in Sn₂S₃"}, "standard_errors": {}, "definitions": {"valence_offset_eV": "The film's valence edge less the substrate's.", "conduction_offset_eV": "The film's conduction edge less the substrate's.", "work_of_separation_J_per_m2": "The energy to part the interface into two relaxed slabs, with the film still strained.", "shortest_distance_across_A": "The shortest distance between an atom of the substrate and one of the film.", "interface_dipole_eV": "How far joining raises the film's levels against the substrate's, from where a common vacuum level puts them."}, "search": ["the learned potential PET-MAD, with D3's dispersion, relaxed 32 placings, and has a work of separation of 0.33 J/m² for this one", "Sn₂S₃ ends, before relaxing and in one cell of its face, in S, Sn at 0.6 Å, S at 1.5 Å, Sn at 2.3 Å", "MoO₃ ends, before relaxing and in one cell of its face, in O, MoO at 1.8 Å, O at 2.2 Å"], "other_endings": [], "bonding": "shortest distance across 2.79 Å (O–Sn, the film's atom first); contacts within 1.17 times their covalent radii and 0.7 Å of both atoms' shortest: none", "structure": {"cell_A": [[3.755, 0.0, 0.0], [0.0, 17.909, 0.0], [0.0, 0.0, 64.0]], "symbols": "S Sn S Sn S S Sn S Sn S S Sn S Sn S S Sn S Sn S S Sn S Sn S S Sn S Sn S S Sn S Sn S S Sn S Sn S S Sn S Sn S S Sn S Sn S S Sn S Sn S S Sn S Sn S S Sn S Sn S S Sn S Sn S S Sn S Sn S S Sn S Sn S O Mo O O O O Mo O O Mo O O O O Mo O O Mo O O O O Mo O O Mo O O O O Mo O O Mo O O O O Mo O O Mo O O O O Mo O O Mo O O O O Mo O O Mo O O O O Mo O O Mo O O O O Mo O O Mo O O O O Mo O O Mo O O O O Mo O O Mo O O O O Mo O O Mo O O O O Mo O O Mo O O O O Mo O O Mo O O O O Mo O", "substrate_atoms": 80, "positions_from_the_learned_potential_A": [[2.81, 7.04, 7.04], [0.94, 8.74, 7.75], [0.93, 4.22, 8.51], [2.81, 5.85, 9.24], [2.81, 1.44, 10.02], [0.94, 7.45, 10.04], [0.94, 3.03, 10.77], [2.82, 4.66, 11.53], [2.82, 0.17, 12.41], [0.94, 1.92, 13.03], [0.94, 6.39, 14.1], [2.82, 4.65, 14.72], [2.82, 0.18, 15.59], [0.94, 7.49, 16.36], [0.94, 3.02, 17.04], [2.82, 5.93, 17.15], [2.82, 1.46, 17.82], [0.94, 8.78, 18.59], [0.94, 4.31, 19.47], [2.82, 2.56, 20.08], [2.82, 7.04, 21.15], [0.94, 8.78, 21.77], [0.94, 4.3, 22.64], [2.82, 5.94, 23.41], [2.82, 1.45, 24.09], [0.94, 7.5, 24.2], [0.94, 3.01, 24.88], [2.82, 4.65, 25.64], [2.82, 0.17, 26.52], [0.94, 1.92, 27.14], [0.94, 6.39, 28.2], [2.82, 4.65, 28.82], [2.81, 0.16, 29.62], [0.94, 7.52, 30.49], [0.93, 2.99, 31.12], [2.81, 5.93, 31.22], [2.82, 1.39, 31.86], [0.94, 8.79, 32.71], [0.93, 4.15, 33.6], [2.81, 2.42, 34.1], [2.81, 16.0, 7.04], [0.94, 17.69, 7.75], [0.93, 13.17, 8.51], [2.81, 14.8, 9.24], [2.81, 10.4, 10.02], [0.94, 16.4, 10.04], [0.94, 11.98, 10.77], [2.82, 13.62, 11.53], [2.82, 9.12, 12.41], [0.94, 10.87, 13.03], [0.94, 15.35, 14.1], [2.82, 13.6, 14.72], [2.82, 9.13, 15.59], [0.94, 16.44, 16.36], [0.94, 11.98, 17.04], [2.82, 14.89, 17.15], [2.82, 10.42, 17.82], [0.94, 17.73, 18.59], [0.94, 13.26, 19.47], [2.82, 11.51, 20.08], [2.82, 15.99, 21.15], [0.94, 17.74, 21.77], [0.94, 13.25, 22.64], [2.82, 14.9, 23.41], [2.82, 10.41, 24.09], [0.94, 16.45, 24.2], [0.94, 11.97, 24.88], [2.82, 13.61, 25.64], [2.82, 9.12, 26.52], [0.94, 10.87, 27.14], [0.94, 15.35, 28.2], [2.82, 13.6, 28.82], [2.82, 9.13, 29.68], [0.94, 16.46, 30.45], [0.94, 11.97, 31.08], [2.81, 14.87, 31.18], [2.82, 10.42, 31.94], [0.93, 17.66, 32.64], [0.94, 13.36, 33.44], [2.81, 11.68, 34.1], [1.13, 1.49, 56.96], [1.22, 1.49, 55.3], [2.96, 1.5, 55.0], [0.99, 3.28, 54.69], [1.05, 1.49, 52.78], [2.84, 3.28, 52.49], [0.82, 3.29, 52.19], [0.9, 3.29, 50.52], [2.78, 1.5, 49.87], [2.68, 1.48, 48.2], [0.94, 1.44, 47.91], [2.92, 3.26, 47.6], [2.88, 1.47, 45.71], [1.1, 3.3, 45.42], [3.12, 3.24, 45.12], [3.02, 3.22, 43.45], [1.14, 1.43, 42.78], [1.22, 1.42, 41.11], [2.96, 1.42, 40.79], [1.0, 3.21, 40.5], [1.05, 1.45, 38.47], [2.83, 3.22, 38.2], [0.81, 3.24, 37.92], [0.92, 3.37, 36.24], [1.13, 5.07, 56.96], [1.22, 5.07, 55.3], [2.96, 5.08, 55.0], [0.99, 6.87, 54.69], [1.05, 5.08, 52.78], [2.84, 6.87, 52.49], [0.82, 6.87, 52.19], [0.9, 6.87, 50.52], [2.78, 5.08, 49.87], [2.68, 5.06, 48.2], [0.94, 5.02, 47.91], [2.92, 6.84, 47.6], [2.88, 5.05, 45.71], [1.1, 6.88, 45.42], [3.12, 6.82, 45.12], [3.02, 6.8, 43.45], [1.14, 5.01, 42.78], [1.22, 5.01, 41.12], [2.96, 5.01, 40.79], [1.0, 6.8, 40.5], [1.05, 5.01, 38.51], [2.84, 6.8, 38.19], [0.83, 6.8, 37.9], [0.92, 6.77, 36.23], [1.13, 8.65, 56.96], [1.22, 8.65, 55.3], [2.96, 8.66, 55.0], [0.99, 10.45, 54.69], [1.05, 8.66, 52.78], [2.84, 10.45, 52.49], [0.82, 10.45, 52.19], [0.9, 10.45, 50.52], [2.78, 8.66, 49.87], [2.68, 8.64, 48.2], [0.94, 8.6, 47.91], [2.92, 10.42, 47.6], [2.88, 8.64, 45.71], [1.1, 10.46, 45.42], [3.12, 10.4, 45.12], [3.02, 10.38, 43.45], [1.14, 8.59, 42.78], [1.22, 8.6, 41.11], [2.96, 8.6, 40.79], [1.0, 10.39, 40.5], [1.05, 8.59, 38.5], [2.84, 10.39, 38.21], [0.83, 10.37, 37.91], [0.92, 10.33, 36.24], [1.13, 12.23, 56.96], [1.22, 12.23, 55.3], [2.96, 12.24, 55.0], [0.99, 14.03, 54.69], [1.05, 12.24, 52.78], [2.84, 14.03, 52.49], [0.82, 14.03, 52.19], [0.9, 14.03, 50.52], [2.78, 12.24, 49.87], [2.68, 12.23, 48.2], [0.94, 12.18, 47.91], [2.92, 14.0, 47.6], [2.88, 12.22, 45.71], [1.1, 14.04, 45.42], [3.12, 13.99, 45.12], [3.02, 13.96, 43.45], [1.14, 12.17, 42.78], [1.22, 12.18, 41.11], [2.96, 12.19, 40.79], [1.0, 13.97, 40.47], [1.05, 12.18, 38.49], [2.83, 13.97, 38.18], [0.81, 13.95, 37.9], [0.92, 13.9, 36.22], [1.13, 15.81, 56.96], [1.22, 15.82, 55.3], [2.96, 15.82, 55.0], [0.99, 17.61, 54.69], [1.05, 15.82, 52.78], [2.84, 17.61, 52.49], [0.82, 17.61, 52.19], [0.9, 17.61, 50.52], [2.78, 15.82, 49.87], [2.68, 15.81, 48.2], [0.94, 15.77, 47.91], [2.92, 17.59, 47.6], [2.88, 15.8, 45.71], [1.1, 17.62, 45.42], [3.12, 17.57, 45.12], [3.02, 17.54, 43.45], [1.14, 15.75, 42.78], [1.22, 15.76, 41.11], [2.96, 15.76, 40.79], [1.03, 17.54, 40.46], [1.05, 15.74, 38.47], [2.99, 17.55, 38.21], [1.24, 17.55, 37.9], [1.15, 17.56, 36.23]], "relaxed_positions_A": [[2.81, 7.04, 7.04], [0.94, 8.74, 7.75], [0.93, 4.22, 8.51], [2.81, 5.85, 9.24], [2.81, 1.44, 10.02], [0.94, 7.45, 10.04], [0.94, 3.03, 10.77], [2.82, 4.66, 11.53], [2.82, 0.17, 12.41], [0.94, 1.92, 13.03], [0.94, 6.39, 14.1], [2.82, 4.65, 14.72], [2.82, 0.18, 15.59], [0.94, 7.49, 16.36], [0.94, 3.02, 17.04], [2.82, 5.93, 17.15], [2.82, 1.46, 17.82], [0.94, 8.78, 18.59], [0.94, 4.31, 19.47], [2.82, 2.56, 20.08], [2.82, 7.04, 21.15], [0.94, 8.78, 21.77], [0.94, 4.3, 22.64], [2.82, 5.94, 23.41], [2.82, 1.45, 24.09], [0.94, 7.5, 24.2], [0.94, 3.01, 24.88], [2.82, 4.65, 25.64], [2.82, 0.17, 26.52], [0.94, 1.92, 27.14], [0.94, 6.39, 28.2], [2.82, 4.65, 28.82], [2.81, 0.18, 29.66], [0.94, 7.5, 30.5], [0.94, 2.97, 31.2], [2.81, 5.91, 31.24], [2.81, 1.37, 31.95], [0.94, 8.76, 32.74], [0.94, 4.1, 33.66], [2.81, 2.38, 34.22], [2.81, 16.0, 7.04], [0.94, 17.69, 7.75], [0.93, 13.17, 8.51], [2.81, 14.8, 9.24], [2.81, 10.4, 10.02], [0.94, 16.4, 10.04], [0.94, 11.98, 10.77], [2.82, 13.62, 11.53], [2.82, 9.12, 12.41], [0.94, 10.87, 13.03], [0.94, 15.35, 14.1], [2.82, 13.6, 14.72], [2.82, 9.13, 15.59], [0.94, 16.44, 16.36], [0.94, 11.98, 17.04], [2.82, 14.89, 17.15], [2.82, 10.42, 17.82], [0.94, 17.73, 18.59], [0.94, 13.26, 19.47], [2.82, 11.51, 20.08], [2.82, 15.99, 21.15], [0.94, 17.74, 21.77], [0.94, 13.25, 22.64], [2.82, 14.9, 23.41], [2.82, 10.41, 24.09], [0.94, 16.45, 24.2], [0.94, 11.97, 24.88], [2.82, 13.61, 25.64], [2.82, 9.12, 26.52], [0.94, 10.87, 27.14], [0.94, 15.35, 28.2], [2.82, 13.6, 28.82], [2.81, 9.12, 29.7], [0.94, 16.46, 30.45], [0.94, 11.93, 31.1], [2.81, 14.86, 31.19], [2.81, 10.39, 31.98], [0.94, 17.62, 32.68], [0.93, 13.33, 33.42], [2.81, 11.67, 34.15], [1.14, 1.5, 56.94], [1.23, 1.5, 55.28], [2.97, 1.51, 54.99], [1.0, 3.3, 54.67], [1.06, 1.5, 52.76], [2.84, 3.3, 52.47], [0.82, 3.3, 52.17], [0.91, 3.3, 50.5], [2.78, 1.51, 49.85], [2.68, 1.49, 48.18], [0.95, 1.45, 47.89], [2.93, 3.27, 47.59], [2.89, 1.48, 45.69], [1.11, 3.31, 45.4], [3.13, 3.25, 45.1], [3.03, 3.23, 43.43], [1.15, 1.44, 42.76], [1.24, 1.43, 41.09], [2.98, 1.43, 40.79], [1.0, 3.22, 40.48], [1.06, 1.44, 38.52], [2.84, 3.25, 38.31], [0.84, 3.25, 38.04], [0.94, 3.43, 36.37], [1.14, 5.08, 56.94], [1.23, 5.08, 55.28], [2.97, 5.09, 54.99], [1.0, 6.88, 54.67], [1.06, 5.09, 52.76], [2.84, 6.88, 52.47], [0.82, 6.88, 52.17], [0.91, 6.88, 50.5], [2.78, 5.09, 49.85], [2.68, 5.07, 48.18], [0.95, 5.03, 47.89], [2.93, 6.85, 47.59], [2.89, 5.06, 45.69], [1.11, 6.89, 45.4], [3.13, 6.83, 45.1], [3.03, 6.81, 43.43], [1.15, 5.02, 42.76], [1.25, 5.02, 41.09], [2.98, 5.01, 40.81], [1.0, 6.82, 40.53], [1.06, 5.04, 38.68], [2.84, 6.81, 38.29], [0.84, 6.8, 38.01], [0.93, 6.75, 36.34], [1.14, 8.66, 56.94], [1.23, 8.66, 55.28], [2.97, 8.67, 54.99], [1.0, 10.46, 54.67], [1.06, 8.67, 52.76], [2.84, 10.46, 52.47], [0.82, 10.46, 52.17], [0.91, 10.46, 50.5], [2.78, 8.67, 49.85], [2.68, 8.66, 48.18], [0.95, 8.61, 47.89], [2.93, 10.43, 47.59], [2.89, 8.65, 45.69], [1.11, 10.47, 45.4], [3.13, 10.42, 45.1], [3.03, 10.39, 43.43], [1.15, 8.6, 42.76], [1.25, 8.61, 41.09], [2.98, 8.61, 40.79], [1.0, 10.4, 40.5], [1.06, 8.59, 38.62], [2.84, 10.38, 38.29], [0.84, 10.37, 38.0], [0.92, 10.3, 36.33], [1.14, 12.24, 56.94], [1.23, 12.25, 55.28], [2.97, 12.25, 54.99], [1.0, 14.04, 54.67], [1.06, 12.25, 52.76], [2.84, 14.04, 52.47], [0.82, 14.04, 52.17], [0.91, 14.04, 50.5], [2.78, 12.25, 49.85], [2.68, 12.24, 48.18], [0.95, 12.2, 47.89], [2.93, 14.02, 47.59], [2.89, 12.23, 45.69], [1.11, 14.05, 45.4], [3.13, 14.0, 45.1], [3.03, 13.97, 43.43], [1.15, 12.18, 42.76], [1.24, 12.19, 41.09], [2.98, 12.2, 40.79], [1.0, 13.98, 40.47], [1.06, 12.17, 38.58], [2.85, 13.95, 38.24], [0.85, 13.96, 37.96], [0.93, 13.91, 36.28], [1.14, 15.83, 56.94], [1.23, 15.83, 55.28], [2.97, 15.84, 54.99], [1.0, 17.62, 54.67], [1.06, 15.83, 52.76], [2.84, 17.62, 52.47], [0.82, 17.62, 52.17], [0.91, 17.63, 50.5], [2.78, 15.83, 49.85], [2.68, 15.82, 48.18], [0.95, 15.78, 47.89], [2.93, 17.6, 47.59], [2.89, 15.81, 45.69], [1.11, 17.64, 45.4], [3.13, 17.58, 45.1], [3.03, 17.55, 43.43], [1.15, 15.76, 42.76], [1.24, 15.77, 41.09], [2.98, 15.77, 40.78], [1.03, 17.55, 40.48], [1.06, 15.74, 38.53], [2.99, 17.55, 38.22], [1.22, 17.55, 37.91], [1.14, 17.54, 36.25]], "largest_force_eV_per_A": 0.091}, "notes_on_the_results": {"warnings": ["The joined cell has next to no gap in r²SCAN, so the offsets depend on how the states there are filled."]}, "run_times": ["structure search with the learned potential PET-MAD and D3 (200 atoms): 507 s on 16 vCPUs (AMD EPYC).", "r²SCAN+rVV10 potentials and edges of a bulk crystal in our DFT code, 2 runs (16 to 20 atoms): 6 to 20 s each on 16 vCPUs (AMD EPYC).", "HSE06 band edges of a bulk crystal in our DFT code (20 atoms): 7 s on 60 vCPUs (AMD EPYC).", "HSE06 band edges of a bulk crystal in our DFT code (16 atoms): 13 s on 16 vCPUs (Intel Xeon).", "r²SCAN+rVV10 relaxation of a slab in our DFT code, 3 runs (80 to 200 atoms): 82 to 2,050 s each on 16 vCPUs (AMD EPYC, Intel Xeon).", "r²SCAN+rVV10 single point of a slab in our DFT code (200 atoms): 263 s on 60 vCPUs (Intel Xeon).", "r²SCAN+rVV10 single point of a slab in our DFT code, 2 runs (80 to 120 atoms): 92 to 187 s each on 16 vCPUs (Intel Xeon)."]}